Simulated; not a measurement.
{"reaction": "Hf(N(CH3)2)3Cp + N2H4 → Hf(N(CH3)2)2(NH2NH)Cp + HN(CH3)2", "what": "Protolysis in the gas: the NH2NH of N2H4 takes the place of N(CH3)2 on Hf, and that leaves with its H.", "abbreviations": {"Cp": "cyclopentadienyl, C5H5"}, "about": "One reaction of two uncharged molecules in the gas. The first is a precursor for atomic layer or chemical vapour deposition, a fragment of one or the product of its earlier exchanges, and the other a co-reactant, etchant, by-product or radical that it may meet. Such reactions run where doses overlap, and are only analogues of those on a surface. The reaction was listed by rule, so the same pair may react faster in another way, and its molecules may never have been made. Each is taken as a monomer, though some, such as BH3 and many of Al's, dimerise. Formulas show which atoms are joined, and no multiple bonds.", "method": {"program": "PySCF 2.15.1, in Gaussian basis sets with density fitting. Elements beyond Kr have scalar-relativistic core potentials, and lighter ones no relativity.", "search": "The learned potential OrbMol-v2 searched each molecule's shapes, conformers and spins. It sought the path from random guesses with the bonds half made, and by drawing the free molecules together, and followed each saddle down on both sides. Isomers of one complex are taken to interconvert freely.", "structures": "The lowest few forms of each molecule and the lowest path's saddles were relaxed in ωB97X-D3(BJ), in def2-TZVP with def2-SVP on C and H. So were that path's intermediates, and the reactants' complex and the deepest one where the potential binds them by over 34 kJ/mol, in one whole spin. That functional also gave the harmonic vibrations (by finite differences), the dipoles, the Mayer bond orders and the Hirshfeld charges, whose free atoms are spherical, spin-restricted Hartree–Fock ones.", "energies": "Single points on those structures in def2-TZVPD, with no counterpoise correction. ωB97M-V is the main method, and each molecule has the spin that is lowest in it. Open shells are unrestricted, and so is a singlet saddle, pair's complex or molecule with a partly filled d shell, where ωB97X-D3(BJ) finds that lower. Those states were tested for stability only in that functional, from which the others start. The d⁰ molecules of Cr, Ru and Os were tested too, unless a doubt says otherwise, but are taken as open shells only where all four functionals prefer that by 8 kJ/mol or more, since exact exchange favours it. Other singlet molecules are restricted and untested. r²SCAN has no exact exchange, and usually puts barriers too low. Spin–orbit coupling is left out, but for the levels of free O, OH and halogen atoms, which are from separate first-order PBE0 runs in our DFT code.", "thermal_terms": "Ideal gases at 1 bar, of rigid rotors with unscaled harmonic vibrations, each in one conformer. The entropy of modes under about 100 cm⁻¹ is damped by Grimme's formula. All the methods share these terms.", "rates": "Transition-state theory from the free reactants over each saddle, with Eckart's tunnelling. That is in series with their meeting, as hard spheres 5 Å across, and with the products' parting, by detailed balance with such a meeting (or for a single product, with its falling apart at kT/h). They're forward rates, in the limit of high pressure, with any complex in a steady state. An error of 10 kJ/mol changes one eightfold at 300 °C. The shared entropies' error can be tenfold too, and isn't in the spread."}, "known_errors": ["Against measurements on small molecules, ωB97M-V missed three of our five marks. Its reaction enthalpies are off by 7 kJ/mol on average (8%) in 27 cases with no transition metal, which passed, and by 20 (24%) in 14 with one, which missed. Its 16 rates of abstraction are off threefold on average, which passed. Its 12 other rates are off twentyfold, and their changes between like cases by 106%, which missed. The worst are its only two of transition metals: Ti(NMe2)4 with NH3 is ten million times too slow, for no known reason, and Fe(CO)4 with H2, which changes spin, 20,000 times too fast. Its 20 activation energies are off by 7 kJ/mol (42%), which missed. In that order CCSD(T), which lacks that Ti case, is off by 6%, 16%, elevenfold, eightfold and 21%. Four more cases have no calculated rate. Nearly all the rates are of silanes and germanes, and none is of Mo, W, Ru, Rh or Ir, nor of an exchange between centres, a silylation, an addition to an oxo or a transfer of O.", "In 47 random cases with a rate, most of them small, a separate search from other random starts gave one over ten times higher in 1 (2%), by 300,000 times, and over ten times lower in 2.", "DFT refines only the potential's lowest saddle for a stage, unless that fails. "], "molecules": {"Hf(N(CH3)2)3Cp": {"spin": "singlet", "reacting_bonds": ["Hf–N 2.05 Å, order 1.04"], "charges_e": ["Hf +0.63"], "dipole_D": 0.23, "symmetry_number": 1}, "N2H4": {"spin": "singlet", "reacting_bonds": ["H–N 1.02 Å, order 0.99"], "dipole_D": 2.04, "symmetry_number": 2}, "Hf(N(CH3)2)2(NH2NH)Cp": {"spin": "singlet", "reacting_bonds": ["Hf–N 2.05 Å, order 0.97; summed over that group's 2 donor atoms, 1.30"], "charges_e": ["Hf +0.60"], "dipole_D": 2.45, "symmetry_number": 1}, "HN(CH3)2": {"spin": "singlet", "reacting_bonds": ["H–N 1.01 Å, order 0.98"], "dipole_D": 1.07, "symmetry_number": 1}}, "reaction_enthalpy_at_298_K_kJ_mol": {"ωB97M-V": -25.3, "PW6B95-D3(BJ)": -25.5, "PBE0-D3(BJ)": -22.1, "r²SCAN-D4": -24.8, "range": "3.4 kJ/mol, 14% of their mean size", "signs": "agree"}, "of_which_zero_point_kJ_mol": 2.1, "reaction_entropy_at_298_K_J_mol_K": -2.9, "ωB97M-V_reaction_free_energy_at_1_bar_kJ_mol": {"100 °C": -24.7, "200 °C": -25.3, "300 °C": -26.0, "400 °C": -26.8}, "paths": [{"whole_spin": "singlet", "tries": 224, "path": "The lowest found. A lower one may exist.", "stages": [{"saddle_between": "the reactants' complex and the products' complex, by descents on the potential, whose saddle is like this one", "imaginary_mode_cm-1": "951i", "enthalpy_over_the_free_reactants_at_298_K_kJ_mol": {"ωB97M-V": 9.5, "PW6B95-D3(BJ)": 12.1, "PBE0-D3(BJ)": 12.0, "r²SCAN-D4": 6.0, "range": "6.1 kJ/mol, 62% of their mean size", "signs": "agree"}, "of_which_zero_point_kJ_mol": 1.3, "entropy_at_298_K_J_mol_K": -215.9, "parting": ["Hf–N 2.36 Å, order 0.51", "H–N 1.18 Å, order 0.59"], "forming": ["Hf–N 2.34 Å, order 0.48; summed over that group's 2 donor atoms, 0.90", "H–N 1.41 Å, order 0.33"], "charge_on_the_first_reactants_atoms_e": -0.16, "structure_Å": "Hf 0.00 0.00 0.00; C 1.07 3.01 0.61; H 1.92 3.69 0.81; H 0.83 3.07 -0.46; H 0.20 3.40 1.17; N 1.39 1.64 0.97; C 1.93 1.59 2.32; H 1.26 2.07 3.06; H 2.09 0.56 2.65; H 2.90 2.13 2.39; C 0.28 1.12 -2.81; H -0.37 1.04 -3.71; H 0.91 2.02 -2.94; H 0.93 0.24 -2.80; N -0.53 1.20 -1.60; C -1.52 2.25 -1.75; H -1.04 3.21 -2.01; H -2.23 2.02 -2.57; H -2.09 2.41 -0.83; C 0.06 -3.18 -0.33; H -0.94 -3.60 -0.05; H 0.63 -3.12 0.61; H 0.54 -3.96 -0.96; N -0.04 -1.91 -1.00; C -0.89 -2.06 -2.17; H -1.00 -1.12 -2.71; H -0.48 -2.81 -2.88; H -1.91 -2.42 -1.90; C -1.81 1.09 1.41; H -1.88 2.17 1.40; C -1.02 0.34 2.31; H -0.39 0.74 3.11; C -1.18 -1.04 2.00; H -0.69 -1.87 2.50; C -2.09 -1.13 0.92; H -2.42 -2.05 0.43; C -2.47 0.18 0.55; H -3.15 0.43 -0.26; N 2.25 0.01 -0.64; H 2.90 -0.23 -1.37; H 2.19 1.00 0.01; N 2.13 -0.99 0.37; H 2.07 -1.90 -0.05; H 2.87 -0.94 1.07"}], "lowest_complexes_found": [{"what": "the products' complex", "enthalpy_over_the_free_reactants_at_298_K_kJ_mol": {"ωB97M-V": -64.8, "PW6B95-D3(BJ)": -60.4, "PBE0-D3(BJ)": -51.6, "r²SCAN-D4": -56.8, "range": "13.2 kJ/mol, 23% of their mean size", "signs": "agree"}, "entropy_at_298_K_J_mol_K": -199.9, "parting": ["Hf–N 2.57 Å, order 0.23", "H–N 3.11 Å, order 0.00"], "forming": ["Hf–N 2.10 Å, order 0.96; summed over that group's 2 donor atoms, 1.31", "H–N 1.02 Å, order 0.94"], "charge_on_the_first_reactants_atoms_e": -0.02}, {"what": "the reactants' complex", "enthalpy_over_the_free_reactants_at_298_K_kJ_mol": {"ωB97M-V": -43.4, "PW6B95-D3(BJ)": -39.5, "PBE0-D3(BJ)": -35.7, "r²SCAN-D4": -39.6, "range": "7.7 kJ/mol, 19% of their mean size", "signs": "agree"}, "entropy_at_298_K_J_mol_K": -188.1, "parting": ["Hf–N 2.09 Å, order 0.93", "H–N 1.02 Å, order 0.98"], "forming": ["Hf–N 2.52 Å, order 0.33; summed over that group's 2 donor atoms, 0.36", "H–N 2.22 Å, order 0.00"], "charge_on_the_first_reactants_atoms_e": -0.16}]}], "rates": {"°C": [100, 200, 300, 400], "log10_rate_constant_cm3_per_molecule_and_s": {"ωB97M-V": [-18.6, -18.1, -17.7, -17.4], "PW6B95-D3(BJ)": [-19.0, -18.4, -18.0, -17.6], "PBE0-D3(BJ)": [-19.0, -18.4, -18.0, -17.6], "r²SCAN-D4": [-18.2, -17.8, -17.4, -17.1], "range": [0.8, 0.6, 0.6, 0.5]}, "ωB97M-V_log10_chance_per_collision": [-9.3, -8.8, -8.4, -8.2], "ωB97M-V_limited_at_300_°C_by": "a saddle", "ωB97M-V_tunnelling_factor_at_the_highest_saddle": [1.8, 1.5, 1.3, 1.2]}, "run_times": ["search over shapes, conformers and spins, with the learned potential OrbMol-v2, 2 runs (34 to 38 atoms): 230 to 377 s each on 16 vCPUs (AMD EPYC).", "ωB97X-D3(BJ) relaxations and vibrations, and single points in four functionals, in PySCF, 2 runs (34 to 38 atoms): 4,814 to 7,710 s each on 16 vCPUs (AMD EPYC).", "search over shapes, conformers and spins, with the learned potential OrbMol-v2, 2 runs (6 to 10 atoms): 16 to 25 s each on 4 vCPUs (AMD EPYC).", "ωB97X-D3(BJ) relaxations and vibrations, and single points in four functionals, in PySCF, 2 runs (6 to 10 atoms): 35 to 95 s each on 4 vCPUs (AMD EPYC).", "search for a reaction's path, with the learned potential OrbMol-v2 (44 atoms): 4,773 s on 16 vCPUs (AMD EPYC).", "ωB97X-D3(BJ) saddle search and vibrations, and single points in four functionals, in PySCF (44 atoms): 8,932 s on 32 vCPUs (Intel Xeon).", "ωB97X-D3(BJ) relaxation of a complex, its vibrations, and single points in four functionals, in PySCF, 2 runs (44 atoms): 9,065 to 9,761 s each on 32 vCPUs (AMD EPYC).", "search for a reaction's path, with the learned potential OrbMol-v2 (44 atoms): 1,396 s on 32 vCPUs (Intel Xeon)."]}